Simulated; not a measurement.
{"formula": "Hf5Sn3S", "space_group": "P6_3/mcm", "property": "plasma frequency and Fermi velocity", "method": {"name": "r²SCAN", "program": "The DFT code and BoltzTraP2 26.3.1", "known_error": "In our tests on 28 metals, its plasma frequencies missed the measured ones by 13% in the median and were mostly too high, most of all in the magnets Fe and FeSn, at 1.7 and 2.6 times the measured."}, "notes": ["BoltzTraP2 interpolated the bands from 360 irreducible k-points. The sums over the Fermi surface are at 300 K, without spin–orbit coupling. The plasma frequency is Drude's, unscreened. All electrons are taken to have one mean free path λ, which isn't calculated. Correlations that make electrons heavier are left out."], "values": {"plasma_frequency_eV": 2.62, "rms_fermi_velocity_1e5_m_per_s": 3.77, "resistivity_times_mean_free_path_1e-16_ohm_m2": 30.0, "lowest_plasma_frequency_eV": 2.12, "highest_plasma_frequency_eV": 3.41, "resistivity_times_mean_free_path_along_best_axis_1e-16_ohm_m2": 18.3, "resistivity_times_mean_free_path_along_worst_axis_1e-16_ohm_m2": 44.0}, "structure": {"cell": {"a": 8.451, "c": 5.908}, "sites": [["Hf", "4d", "1/3", "2/3", 0], ["Hf", "6g", 0.2551, 0, 0.25], ["Sn", "6g", 0.6017, 0, 0.25], ["S", "2b", 0, 0, 0]], "relaxed_in": "r²SCAN", "starting_structure": "a guess, made by putting other elements into another crystal's structure, and relaxing or resizing it with learned potentials"}, "ground_state": {"method": "r²SCAN", "program": "dft", "energy_above_hull_meV_per_atom": 0, "magnetic_order": "none"}, "notes_on_the_results": {"notes": ["The plasma frequency is 2.12 eV in the ab plane and 3.41 along c, with a root mean square of 2.62. On their own k-mesh, these sums have 0.38 states per eV and atom at the Fermi level.", "The resistivity times λ is 44.0 × 10⁻¹⁶ Ω m² in the ab plane and 18.3 along c, with a harmonic mean of 30.0."]}, "run_times": {"this_property": ["r²SCAN single point with band energies, 7 runs (18 atoms, 175 k-points): from 22 s (bands at 35 k-points) to 2.6 min (bands at 320 k-points) on 16 vCPUs, summing to 8.6 min.", "BoltzTraP2, band interpolation and Boltzmann transport, 4 runs (18 atoms, 9 bands): from 3 s (35 irreducible k-points) to 4 s (360 irreducible k-points) on 4 vCPUs (AMD EPYC), summing to 13 s.", "Together these used 2.3 vCPU-hours."]}}